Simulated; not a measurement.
{"formula": "Ti8Cu3Ag", "space_group": "P4/mmm", "property": "orbital make-up of the electronic states", "method": {"name": "r²SCAN, with Löwdin's projections of the states", "program": "our DFT code", "known_error": "In our tests on 61 crystals, our DFT code and VASP agreed within 0.05 eV on a centre and 1 point on a share nine times in ten, but another choice of orbitals often changes a share by 10 to 60% of itself, and typically moves a centre by 0.1 eV, or by 0.3 for an early metal's d and 0.7 for a metal's p."}, "notes": ["Our DFT code projects the states on free atoms' orbitals, made orthogonal by Löwdin's method, and our own script averages over energy, so counts and shares are approximate.", "A shell's centre is the mean energy of the middle 80% of its filled states, over all its element's atoms, and its marks are the means around their 10% and 90% points. Its count includes its share of the bonds, so a formally empty shell has one too.", "Energies are from the Fermi level, and states are counted down to −12 eV, or −17 for Ti 3d. A shell may have gaps between its marks, so its centre is a mean and needn't be a level. Weight in a distant band can pull a mark far out, and the centre too.", "Densities of states are of both spins, and are converged to about 5%, except beside narrow peaks and in dips. Those at the Fermi level are averaged over about 0.1 eV, so beside a steep edge they take in its tail.", "The rest of the states lies in shells that aren't named, such as most elements' outer s, or in no orbital, as between the atoms. Most metals' empty p shells aren't projected on, so their neighbours' counts and shares take in part of that weight."], "structure": {"cell": {"a": 2.928, "c": 21.921}, "sites": [["Ti", "2g", 0, 0, 0.1644], ["Ti", "2g", 0, 0, 0.321], ["Ti", "2h", 0.5, 0.5, 0.0782], ["Ti", "2h", 0.5, 0.5, 0.4066], ["Cu", "1a", 0, 0, 0], ["Cu", "2h", 0.5, 0.5, 0.243], ["Ag", "1b", 0, 0, 0.5]], "relaxed_in": "r²SCAN", "starting_structure": "a guess, made by putting other elements into another crystal's structure, and relaxing or resizing it with learned potentials"}, "values": {"filled_shells": {"Ti 3d": {"electrons_per_atom": 3.0, "centre_eV": -1.43, "lower_mark_eV": -3.7, "upper_mark_eV": -0.5}, "Cu 3d": {"electrons_per_atom": 9.7, "centre_eV": -3.56, "lower_mark_eV": -4.1, "upper_mark_eV": -2.5}, "Ag 4d": {"electrons_per_atom": 9.7, "centre_eV": -5.39, "lower_mark_eV": -6.1, "upper_mark_eV": -4.3}}, "states_at_the_fermi_level_per_eV_per_atom": 0.49, "mean_states_per_eV_per_atom_in_ranges_from_the_fermi_level": {"−1.5 to 0 eV": 1.09, "−0.3 to 0 eV": 0.47, "0 to 0.3 eV": 0.57, "0 to 1.5 eV": 1.37}, "shares_at_the_fermi_level_percent": {"Ti 3d": 63, "Cu 3d": 3, "Ag 4d": 1, "the rest": 34}, "states_at_the_fermi_level_per_eV_per_atom_of_its_element": {"Ti 3d": 0.46, "Cu 3d": 0.064, "Ag 4d": 0.041}}, "ground_state": {"method": "r²SCAN", "program": "our DFT code", "energy_above_hull_meV_per_atom": 0, "magnetic_order": "none"}, "notes_on_the_results": {"notes": ["Within 1.5 eV of the Fermi level the density of states, per eV and atom and averaged over about 0.1 eV, is highest (2.38) at +1.25 eV. Within 1.5 eV of the Fermi level it is lowest (0.43) at −0.30 eV."]}, "run_times": {"this_property": ["Our DFT code, r²SCAN single point with density of states (12 atoms, 432 k-points, 1,452-point k-mesh for the density of states): 22 s on 16 vCPUs (AMD EPYC)."]}}